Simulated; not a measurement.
{"series": "Hf at the Σ11 (113)[1-10] symmetric tilt boundary of fcc metals", "what_changes": "the host", "about": "These values are gathered from the members' own records, and the series may have further members that aren't given here. A pair of members is compared in the methods that have both. The methods disagree on it if two put it in opposite orders, each by more than any stated margin, and it's otherwise too close to tell if one is within that margin. Signs are counted likewise. A percentage is null where the mean size is within the margin. Agreement between methods doesn't show that they're right.", "quantities": [{"quantity": "segregation energy, in eV: the guest's lowest form at the boundary less its lowest in the bulk, so negative where it's bound", "methods_and_checks": ["r²SCAN relaxations, from a learned potential's search, with the other methods as single points on those structures, scaled to their own lattices. They're at 0 K, with one guest in a small periodic cell. In our tests on 14 cases in metals, twice the area moved the lowest segregation energy by 0.04 eV on average (6% of the mean size, and at most 0.20 eV), and the change in the work of separation by 0.05 eV on average (5% of the mean size, and at most 0.39 eV). Harder searches on other potentials found a form over 0.05 eV lower, in the bulk or at the boundary, in none of 40 random cases, and on the faces in 1 of 40. This sort missed its lab check, of segregation energies in metals. Differences between guests' enthalpies in one metal were off by 0.43 eV, or 139% of their measured size. The median of three of our higher-energy boundaries stood for a polycrystal. Ours is the lowest site's energy at 0 K, while a measurement is made hot, and averages over many sites."], "members": [{"member": "Cu", "r²SCAN": -0.39, "PBEsol": -0.4, "RPBE": -0.32}, {"member": "Ir", "r²SCAN": -0.31, "PBEsol": -0.34, "RPBE": -0.32}], "agreement": {"margin": 0.05, "all methods": {"on_each_member's_sign": {"agree": 2, "disagree": 0}, "on_each_pair's_order": {"agree": 0, "disagree": 0, "too_close_to_tell": 1}}, "PBEsol against r²SCAN": {"on_each_member's_sign": {"agree": 2, "disagree": 0}, "on_each_pair's_order": {"agree": 1, "disagree": 0}, "mean_difference": -0.02, "mean_absolute_difference_as_percent_of_the_mean_size": 5.7, "mean_absolute_difference_in_changes_between_members_as_percent_of_their_mean_size": 25.0}, "RPBE against r²SCAN": {"on_each_member's_sign": {"agree": 2, "disagree": 0}, "on_each_pair's_order": {"agree": 0, "disagree": 0, "too_close_to_tell": 1}, "mean_difference": 0.03, "mean_absolute_difference_as_percent_of_the_mean_size": 11.4, "mean_absolute_difference_in_changes_between_members_as_percent_of_their_mean_size": 100.0}}}, {"quantity": "change in the ideal work of separation, in eV for each guest, when the boundary is parted into two free faces, with the guest in its lowest form on or just under either face", "methods_and_checks": ["r²SCAN relaxations, from a learned potential's search, with the other methods as single points on those structures, scaled to their own lattices. They're at 0 K, with one guest in a small periodic cell. In our tests on 14 cases in metals, twice the area moved the lowest segregation energy by 0.04 eV on average (6% of the mean size, and at most 0.20 eV), and the change in the work of separation by 0.05 eV on average (5% of the mean size, and at most 0.39 eV). Harder searches on other potentials found a form over 0.05 eV lower, in the bulk or at the boundary, in none of 40 random cases, and on the faces in 1 of 40. This sort passed its lab check, of the sign of a guest's effect on cohesion in metals. Most of those measurements are loose, and the size of the change is unchecked."], "members": [{"member": "Cu", "r²SCAN": 0.07, "PBEsol": 0.09, "RPBE": 0.21}, {"member": "Ir", "r²SCAN": -0.02, "PBEsol": -0.12, "RPBE": 0.01}], "agreement": {"margin": 0.05, "all methods": {"on_each_member's_sign": {"agree": 1, "disagree": 0, "too_close_to_tell": 1}, "on_each_pair's_order": {"agree": 1, "disagree": 0}}, "PBEsol against r²SCAN": {"on_each_member's_sign": {"agree": 1, "disagree": 0, "too_close_to_tell": 1}, "on_each_pair's_order": {"agree": 1, "disagree": 0}, "mean_difference": -0.04, "mean_absolute_difference_as_percent_of_the_mean_size": null, "mean_absolute_difference_in_changes_between_members_as_percent_of_their_mean_size": 133.3}, "RPBE against r²SCAN": {"on_each_member's_sign": {"agree": 1, "disagree": 0, "too_close_to_tell": 1}, "on_each_pair's_order": {"agree": 1, "disagree": 0}, "mean_difference": 0.085, "mean_absolute_difference_as_percent_of_the_mean_size": null, "mean_absolute_difference_in_changes_between_members_as_percent_of_their_mean_size": 122.2}}}]}